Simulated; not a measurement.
{"material": "Fm-3m VN(100) on P4₂/mnm SnO₂(110)", "family": "metals on semiconductors and insulators", "design": {"substrate": "SnO2", "film": "VN", "fit": 1}, "method": "One abrupt interface between two stoichiometric slabs in vacuum, at 0 K, with the film strained to the substrate. Indices are on the axes of each space group's standard setting. Each crystal was relaxed beforehand in r²SCAN+rVV10 in VASP. The learned potential PET-MAD ranked its faces and endings, and with D3 chose the arrangement, and but for magnetic metals and some other magnets set the film's thinning and inner displacements and each slab's far face, which DFT holds as they are. r²SCAN+rVV10 in our DFT code (PAW, 480 eV, dipole correction) relaxed up to 6 Å on each side of the interface, and the same atoms of each slab alone, for up to three pairs of endings. The values are those of the pair with the highest work of separation less the cost of its two cuts, which is the potential's less what the bare slabs gain in DFT. Band edges are those of the unstrained bulk crystals in HSE06, plus any spin–orbit shift from r²SCAN in VASP, lined up by the atoms' potentials in each slab's middle, and followed to the interface along any field there.", "check_against_measurements": {"summary": "The barriers were compared with published measurements on 249 pairs, whatever face was measured and with a pair's two barriers related by its measured gap, and were 0.45 eV off for electrons and 0.53 for holes (root mean square), with the largest misses on wide gaps. Their differences between two substrates under one metal beat predicting none, though for electrons only narrowly without the gaps of over 5 eV, but those between two metals on one substrate didn't: they were 0.44 eV off against 0.38, though 70% of those measured at 0.2 eV or more had the right sign. The works were compared with those of 62 pairs, mostly from liquid drops on ceramics or glass and then raised by 28% (the median by which the solid metals' calculated surface energies exceed their liquids' measured surface tensions), and were 0.76 J/m² too high on average, most of all on nitrides, SiC and diamond, and their differences were worse than predicting none (1.04 against 0.54 J/m²). The dipole is unchecked. Where two metals' barriers were calculated to differ by 0.65 eV or more, the measured difference was typically a third of that, so a ranking of metals is the calculation's, and may not hold in real contacts. The 25 electron barriers that were calculated at 0.6 eV or less, with 1.5 eV or more for holes, were 0.5 eV too low on average. About a fifth of the library was added after this comparison: most of its magnets, ordered alloys and semimetals, every crystal of over 24 atoms, and those with Pr, Nd or a noble gas. Eleven electron barriers with those metals, seven of them Cr's, were then 0.77 eV off, or 0.43 without Cr on BN, which was 2.2 eV too low. Three more were stopped unfinished.", "properties": {"electron barrier": {"bar": "missed, with an error in a change of substrate of 0.63 eV, against a bar of 0.40 and 1.31 for predicting no change", "least_change_taken_as_resolved": "0.65 eV"}, "hole barrier": {"bar": "missed, with an error in a change of substrate of 0.80 eV, against a bar of 0.40 and 1.71 for predicting no change", "least_change_taken_as_resolved": "0.8 eV"}}, "failed": {"a barrier's change between two metals on one substrate": "an error of 0.44 eV, against a bar of 0.40 and 0.38 for predicting no change", "work of separation": "an error in a change of 1.04 J/m², against a bar of 0.45 and 0.54 for predicting no change"}}, "known_limit": "Against measurements of liquid metals on crystals with a gap, this method's works of separation did worse than predicting no change. They are those of ideal, clean faces, and can be many times the measured ones, above all on diamond, SiC and nitrides.", "warnings": ["VN is taken to have no magnetic order, and so has no spin here, whether or not r²SCAN would give it a moment.", "Nothing tests how far the two crystals would react in time, or whether this interface could be grown. Other faces, endings or oxygen contents can give very different values."], "caution": "Some of these results are doubtful; see the notes after them.", "substrate": {"formula": "SnO2", "space_group": "P4_2/mnm", "lattice_lengths_A": [4.752, 4.752, 3.205], "face": "(110)", "cells_in_the_ending": 1, "outer_planes_before_relaxing": "O, Sn₂O₂ at 1.3 Å, O at 2.6 Å", "on_the_relaxed_bare_face": "each element's outermost atom lies at a depth of 0.0 Å for O and 1.2 Å for Sn", "hse06_gap_eV": 2.85, "r2scan_rvv10_gap_without_spin_orbit_coupling_eV": 1.75, "spin_orbit_coupling_included": true, "bare_ionisation_energy_eV": 9.12, "bare_electron_affinity_eV": 6.27}, "film": {"formula": "VN", "space_group": "Fm-3m", "lattice_lengths_A": [4.099, 4.099, 4.099], "face": "(100)", "cells_in_the_ending": 1, "outer_planes_before_relaxing": "VN, VN at 2.0 Å", "on_the_relaxed_bare_face": "each element's outermost atom lies at a depth of 0.0 Å for N and 0.3 Å for V", "note": "The lattice lengths are the unstrained crystal's, and the bare levels the strained film's.", "bare_work_function_eV": 3.6}, "fit": "5 cells of VN(100) on 2 of SnO₂(110), with [031] along [001], in 43.1 Å² and 132 atoms; the film is strained by +3.7% and −1.1% in the plane and −0.4% along its normal", "values": {"electron_barrier_eV": -0.62, "hole_barrier_eV": 3.47, "work_of_separation_J_per_m2": 1.62, "shortest_distance_across_A": 1.97, "interface_dipole_eV": -2.06}, "standard_errors": {"electron_barrier_eV": 0.62, "hole_barrier_eV": 0.62, "interface_dipole_eV": 0.62}, "definitions": {"electron_barrier_eV": "The substrate's conduction edge less the Fermi level.", "hole_barrier_eV": "The Fermi level less the substrate's valence edge.", "work_of_separation_J_per_m2": "The energy to part the interface into two relaxed slabs, with the film still strained.", "shortest_distance_across_A": "The shortest distance between an atom of the substrate and one of the film.", "interface_dipole_eV": "How far joining raises the film's levels against the substrate's, from where a common vacuum level puts them.", "standard_errors": "Rough allowances for tied endings, a field in a slab, charge in r²SCAN's bands or a semimetal's gap on the k-mesh. They aren't statistical, and leave out the method's own error."}, "search": ["the learned potential PET-MAD, with D3's dispersion, relaxed 32 placings, and has a work of separation of 1.65 J/m² for this one", "SnO₂ ends, before relaxing and in one cell of its face, in O, Sn₂O₂ at 1.3 Å, O at 2.6 Å", "VN ends, before relaxing and in one cell of its face, in VN, VN at 2.0 Å"], "other_endings": [], "bonding": "shortest distance across 1.97 Å (V–O, the film's atom first); contacts within 1.17 times their covalent radii and 0.7 Å of both atoms' shortest: V–O 4.6 per nm² at 1.97–1.98 Å", "structure": {"cell_A": [[6.41, 0.0, 0.0], [0.0, 6.72, 0.0], [0.0, 0.0, 44.8]], "symbols": "O Sn Sn O O O O Sn Sn O O O O Sn Sn O O O O Sn Sn O O O O Sn Sn O O O O Sn Sn O O O O Sn Sn O O O O Sn Sn O O O O Sn Sn O O O O Sn Sn O O O O Sn Sn O O O O Sn Sn O O O V N V N V N V N V N V N V N V N V N V N V N V N V N V N V N V N V N V N V N V N V N V N V N V N V N V N V N V N V N V N", "substrate_atoms": 72, "positions_from_the_learned_potential_A": [[6.41, 0.0, 6.62], [6.41, 3.36, 8.05], [1.6, 6.72, 7.78], [1.6, 2.11, 7.79], [1.6, 4.6, 7.79], [0.0, 6.72, 9.23], [6.41, 3.36, 10.05], [6.41, 6.72, 11.28], [1.6, 3.36, 11.37], [1.6, 5.4, 11.33], [1.6, 1.31, 11.32], [0.0, 3.36, 12.62], [0.0, 0.0, 13.37], [0.0, 3.36, 14.68], [1.6, 0.0, 14.68], [1.6, 2.05, 14.68], [1.6, 4.67, 14.68], [0.0, 0.0, 15.98], [0.0, 3.36, 16.73], [0.0, 0.0, 18.04], [1.6, 3.36, 18.04], [1.6, 5.41, 18.04], [1.6, 1.31, 18.04], [0.0, 3.36, 19.34], [0.0, 0.0, 20.09], [6.4, 3.35, 21.38], [1.6, 0.0, 21.35], [1.61, 2.06, 21.47], [1.59, 4.67, 21.47], [6.39, 0.04, 22.7], [6.37, 3.32, 23.47], [0.0, 0.13, 24.69], [1.6, 3.37, 24.71], [1.52, 5.46, 24.88], [1.69, 1.28, 24.89], [0.07, 3.1, 26.02], [3.2, 0.0, 6.62], [3.2, 3.36, 8.05], [4.81, 6.72, 7.78], [4.81, 2.11, 7.79], [4.81, 4.6, 7.79], [3.21, 6.72, 9.23], [3.2, 3.36, 10.05], [3.2, 6.72, 11.28], [4.81, 3.36, 11.37], [4.81, 5.4, 11.33], [4.81, 1.31, 11.32], [3.2, 3.36, 12.62], [3.2, 0.0, 13.37], [3.2, 3.36, 14.68], [4.81, 0.0, 14.68], [4.81, 2.05, 14.68], [4.81, 4.67, 14.68], [3.2, 0.0, 15.98], [3.2, 3.36, 16.73], [3.2, 0.0, 18.04], [4.81, 3.36, 18.04], [4.81, 5.41, 18.04], [4.81, 1.31, 18.04], [3.2, 3.36, 19.34], [3.2, 0.0, 20.09], [3.21, 3.37, 21.38], [4.81, 0.0, 21.34], [4.8, 2.05, 21.44], [4.82, 4.67, 21.44], [3.22, 6.69, 22.7], [3.25, 3.42, 23.47], [3.21, 6.61, 24.69], [4.81, 3.37, 24.84], [4.91, 5.46, 25.03], [4.7, 1.28, 25.04], [3.14, 3.62, 26.03], [4.8, 3.32, 37.95], [0.32, 2.65, 38.18], [5.44, 5.35, 36.15], [4.8, 3.33, 36.05], [4.8, 3.33, 34.03], [5.44, 5.34, 34.03], [5.54, 5.52, 32.09], [4.88, 3.41, 32.04], [4.67, 3.25, 30.0], [5.47, 5.32, 30.03], [5.43, 5.54, 28.14], [4.81, 3.38, 28.05], [6.08, 0.63, 37.95], [1.6, 6.69, 38.18], [0.32, 2.66, 36.15], [6.09, 0.64, 36.05], [6.08, 0.64, 34.03], [0.31, 2.65, 34.03], [0.46, 2.79, 32.01], [6.06, 0.75, 31.99], [6.0, 0.59, 29.91], [0.25, 2.66, 29.98], [0.32, 2.95, 27.97], [6.12, 0.68, 27.83], [2.24, 1.98, 37.95], [4.16, 1.31, 38.18], [2.88, 4.0, 36.15], [2.24, 1.99, 36.05], [2.23, 1.98, 34.03], [2.88, 4.0, 34.03], [2.92, 3.89, 32.01], [2.22, 1.92, 32.01], [2.19, 2.2, 29.98], [2.91, 4.14, 29.98], [2.92, 3.77, 27.98], [2.22, 1.98, 27.99], [3.52, 6.01, 37.95], [5.45, 5.34, 38.18], [4.16, 1.32, 36.15], [3.52, 6.02, 36.05], [3.52, 6.01, 34.03], [4.16, 1.31, 34.03], [4.12, 1.53, 32.1], [3.53, 6.04, 32.03], [3.62, 6.16, 29.95], [4.11, 1.36, 30.03], [4.26, 1.22, 28.11], [3.51, 6.11, 27.87], [0.95, 4.67, 37.95], [2.88, 4.0, 38.18], [1.6, 6.69, 36.15], [0.96, 4.68, 36.05], [0.95, 4.67, 34.03], [1.59, 6.69, 34.03], [1.46, 6.6, 32.1], [1.0, 4.69, 31.98], [1.01, 4.55, 29.89], [1.58, 6.72, 30.01], [1.52, 6.66, 28.16], [0.99, 4.77, 27.91]], "relaxed_positions_A": [[6.41, 0.0, 6.62], [6.41, 3.36, 8.05], [1.6, 6.72, 7.78], [1.6, 2.11, 7.79], [1.6, 4.6, 7.79], [0.0, 6.72, 9.23], [6.41, 3.36, 10.05], [6.41, 6.72, 11.28], [1.6, 3.36, 11.37], [1.6, 5.4, 11.33], [1.6, 1.31, 11.32], [0.0, 3.36, 12.62], [0.0, 0.0, 13.37], [0.0, 3.36, 14.68], [1.6, 0.0, 14.68], [1.6, 2.05, 14.68], [1.6, 4.67, 14.68], [0.0, 0.0, 15.98], [0.0, 3.36, 16.73], [0.0, 0.0, 18.04], [1.6, 3.36, 18.04], [1.6, 5.41, 18.04], [1.6, 1.31, 18.04], [0.0, 3.36, 19.34], [0.0, 0.0, 20.09], [6.4, 3.35, 21.39], [1.6, 0.0, 21.39], [1.61, 2.05, 21.44], [1.59, 4.67, 21.45], [6.38, 0.04, 22.72], [6.36, 3.32, 23.44], [0.0, 0.11, 24.74], [1.6, 3.36, 24.69], [1.52, 5.43, 24.8], [1.69, 1.29, 24.81], [0.07, 3.1, 25.99], [3.2, 0.0, 6.62], [3.2, 3.36, 8.05], [4.81, 6.72, 7.78], [4.81, 2.11, 7.79], [4.81, 4.6, 7.79], [3.21, 6.72, 9.23], [3.2, 3.36, 10.05], [3.2, 6.72, 11.28], [4.81, 3.36, 11.37], [4.81, 5.4, 11.33], [4.81, 1.31, 11.32], [3.2, 3.36, 12.62], [3.2, 0.0, 13.37], [3.2, 3.36, 14.68], [4.81, 0.0, 14.68], [4.81, 2.05, 14.68], [4.81, 4.67, 14.68], [3.2, 0.0, 15.98], [3.2, 3.36, 16.73], [3.2, 0.0, 18.04], [4.81, 3.36, 18.04], [4.81, 5.41, 18.04], [4.81, 1.31, 18.04], [3.2, 3.36, 19.34], [3.2, 0.0, 20.09], [3.21, 3.37, 21.39], [4.81, 0.0, 21.36], [4.8, 2.05, 21.39], [4.82, 4.67, 21.39], [3.23, 6.68, 22.72], [3.26, 3.39, 23.44], [3.2, 6.61, 24.74], [4.8, 3.36, 24.84], [4.9, 5.43, 25.04], [4.7, 1.28, 25.1], [3.13, 3.62, 26.0], [4.79, 3.31, 37.92], [0.31, 2.65, 38.15], [5.43, 5.34, 36.12], [4.79, 3.32, 36.02], [4.79, 3.32, 34.0], [5.43, 5.33, 34.0], [5.51, 5.51, 32.01], [4.84, 3.38, 32.02], [4.69, 3.2, 29.96], [5.48, 5.25, 29.99], [5.42, 5.48, 28.08], [4.81, 3.38, 28.0], [6.07, 0.63, 37.92], [1.59, 6.68, 38.15], [0.3, 2.65, 36.12], [6.07, 0.64, 36.02], [6.07, 0.63, 34.0], [0.3, 2.65, 34.0], [0.44, 2.74, 32.0], [6.03, 0.75, 31.94], [5.97, 0.54, 29.86], [0.24, 2.61, 29.95], [0.31, 2.95, 27.94], [6.12, 0.68, 27.79], [2.22, 1.97, 37.92], [4.15, 1.3, 38.15], [2.87, 4.0, 36.12], [2.23, 1.98, 36.02], [2.22, 1.97, 34.0], [2.86, 3.99, 34.0], [2.87, 3.85, 32.01], [2.21, 1.89, 31.95], [2.18, 2.17, 29.87], [2.92, 4.1, 29.98], [2.89, 3.77, 27.96], [2.22, 1.94, 27.91], [3.51, 6.0, 37.92], [5.43, 5.33, 38.15], [4.15, 1.31, 36.12], [3.51, 6.01, 36.02], [3.5, 6.01, 34.0], [4.15, 1.3, 34.0], [4.1, 1.45, 32.06], [3.49, 6.02, 32.0], [3.65, 6.15, 29.92], [4.08, 1.34, 29.97], [4.29, 1.24, 28.02], [3.53, 6.12, 27.86], [0.94, 4.66, 37.92], [2.87, 3.99, 38.15], [1.59, 6.68, 36.12], [0.95, 4.67, 36.02], [0.94, 4.66, 34.0], [1.58, 6.68, 34.0], [1.4, 6.55, 32.04], [0.97, 4.64, 31.94], [1.03, 4.52, 29.82], [1.57, 6.68, 29.93], [1.49, 6.66, 28.06], [0.99, 4.78, 27.84]], "largest_force_eV_per_A": 0.064}, "notes_on_the_results": {"warnings": ["The Fermi level has reached r²SCAN's own conduction band, whose carriers hold it back, so the barriers are less sure. The edges are read just behind the relaxed atoms.", "A negative barrier's size isn't reliable, since the edges were corrected after the charge had settled, and the k-mesh misses the band's extremum. It means that there is little or no barrier, and that the other is about the gap."]}, "run_times": ["structure search with the learned potential PET-MAD and D3 (132 atoms): 393 s on 16 vCPUs (AMD EPYC).", "r²SCAN+rVV10 potentials and edges of a bulk crystal in our DFT code (6 atoms): 6 s on 16 vCPUs (Intel Xeon).", "HSE06 band edges of a bulk crystal in our DFT code (6 atoms): 5 s on 16 vCPUs (AMD EPYC).", "r²SCAN+rVV10 relaxation of a slab in our DFT code, 3 runs (60 to 132 atoms): 100 to 1,709 s each on 16 vCPUs (AMD EPYC, Intel Xeon).", "r²SCAN+rVV10 single point of a slab in our DFT code, 3 runs (60 to 132 atoms): 55 to 547 s each on 16 vCPUs (AMD EPYC, Intel Xeon)."]}